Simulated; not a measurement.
{"formula": "Ca3Pd4", "space_group": "R-3", "property": "Bader charges", "method": {"name": "r²SCAN, with Bader's analysis of the density", "program": "our DFT code", "known_error": "In our tests on over 100 crystals, our DFT code's and VASP's mean charges of an element differed by 0.01 e in the median, and by about 0.3 e at most, in perchlorates, where our DFT code's match a calculation with all the electrons."}, "notes": ["Sites are numbered by element in the order of the structure's list, and are given only where an element's atoms differ by 0.05 e or more.", "A Bader charge is not an oxidation state: in a salt it's usually smaller, and in an alloy it also counts how the atoms share the space.", "Our own script averages the atoms' charges, and gives any maximum of the density on a bond between two like atoms of a non-metal or metalloid to those atoms.", "Electrons between the atoms, as in an electride, count as an atom's unless the density has a maximum there."], "values": {"mean_charges_e": {"Ca": 1.34, "Pd": -1.01}, "charges_of_unlike_sites_e": {"Pd1": -1.05, "Pd2": -0.9, "Pd3": -1.02}, "mean_basin_volumes_Å3": {"Ca": 13.1, "Pd": 26.3}}, "structure": {"cell": {"a": 13.177, "c": 5.759}, "sites": [["Ca", "18f", 0.0427, 0.2098, 0.2346], ["Pd", "3a", 0, 0, 0], ["Pd", "3b", 0, 0, 0.5], ["Pd", "18f", 0.0528, 0.2719, 0.7197]], "relaxed_in": "r²SCAN", "starting_structure": "a guess, made by putting other elements into another crystal's structure, and relaxing or resizing it with learned potentials"}, "ground_state": {"method": "r²SCAN", "program": "our DFT code", "energy_above_hull_meV_per_atom": 70, "magnetic_order": "none"}, "run_times": {"this_property": ["Our DFT code, r²SCAN single point with Bader charges (14 atoms, 320 k-points): 29 s on 16 vCPUs (Intel Xeon)."]}}